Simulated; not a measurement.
{"material": "amorphous Mg₄₂Al₃₃Si₂₅ oxide", "family": "silicate, aluminate and oxynitride glasses", "design": {"Al": 33, "Mg": 42, "Sr": 0, "La": 0, "Y": 0, "Sc": 0, "Ta": 0, "Ti": 0, "nitrogen": 0}, "nominal_atomic_percent": {"Mg": 17.39, "Al": 13.66, "Si": 10.35, "O": 58.59}, "method": "One small cell of this glass, which a learned potential quenched from the melt. r²SCAN in the DFT code relaxed the atoms without spin, in a cell whose volume the potential had set, and HSE06 was run on the result. A gap lies between a cell's highest filled and lowest empty levels at Γ, so tail and defect states count. The formation energy is from the elements' crystals and O₂ and N₂ molecules, with no correction. The quench is many orders of magnitude faster than any real melt's, and the glass has no hydrogen or pores, so a deposited film may be denser or lighter. This composition may crystallise or unmix when it is really melted.", "check_against_measurements": "None of these values has been checked against measurements.", "atoms_in_the_cell": {"Al": 10, "Mg": 14, "O": 47, "Si": 9}, "shows_crystalline_order": false, "formation_energy_ev_per_atom": -2.979, "r2scan_gap_ev": 3.692, "hse06_gap_ev": 4.731, "relaxation": {"converged": true, "steps": 4, "energy_change_ev": -0.068, "largest_force_left_ev_per_angstrom": 0.06}, "structure_from_the_learned_potential": {"cubic_cell_side_angstrom": 9.939, "positions_angstrom": {"Al": [[5.61, 8.195, 1.318], [0.153, 8.726, 4.168], [9.046, 3.192, 3.597], [6.061, 8.523, 6.98], [6.083, 0.629, 9.16], [6.714, 2.699, 1.302], [2.436, 6.429, 0.678], [6.942, 3.631, 5.753], [2.231, 4.251, 3.064], [8.507, 8.41, 9.092]], "Mg": [[7.156, 8.313, 4.359], [4.445, 2.333, 4.17], [7.488, 5.037, 9.316], [3.678, 1.186, 1.819], [1.884, 1.273, 4.411], [0.867, 6.478, 7.533], [4.705, 3.519, 8.833], [3.369, 8.896, 9.445], [3.371, 4.109, 6.154], [3.231, 1.52, 7.546], [9.12, 1.407, 9.243], [4.936, 5.398, 1.519], [9.774, 4.2, 1.136], [9.481, 5.787, 4.297]], "O": [[8.314, 2.947, 2.039], [2.783, 2.942, 8.968], [8.102, 4.289, 4.566], [6.313, 6.51, 2.223], [5.736, 8.86, 2.996], [2.971, 2.222, 5.775], [8.575, 7.359, 3.242], [8.512, 5.646, 1.008], [5.998, 4.134, 0.313], [5.265, 3.662, 5.348], [8.589, 9.54, 4.952], [5.489, 9.228, 5.469], [4.205, 7.215, 0.764], [7.538, 1.96, 5.972], [2.329, 0.087, 0.83], [4.281, 5.181, 7.724], [0.435, 4.329, 3.086], [0.013, 8.336, 7.811], [7.09, 9.337, 8.215], [7.282, 1.642, 9.916], [2.223, 9.85, 7.923], [5.028, 1.652, 8.264], [4.694, 7.892, 7.842], [0.052, 3.098, 9.351], [0.57, 9.661, 2.766], [1.444, 4.573, 7.423], [6.948, 7.24, 6.113], [1.056, 7.166, 4.274], [3.674, 0.377, 3.76], [3.06, 5.245, 1.909], [2.702, 5.151, 4.553], [2.522, 6.98, 8.84], [3.709, 7.663, 4.159], [8.051, 6.737, 8.457], [9.784, 1.914, 4.595], [1.251, 7.644, 1.152], [2.653, 6.906, 6.403], [9.631, 0.868, 7.15], [7.299, 4.699, 7.214], [7.479, 8.079, 0.754], [9.363, 6.187, 6.196], [1.346, 5.049, 0.093], [5.094, 9.656, 0.368], [9.628, 9.581, 0.152], [5.35, 2.252, 2.284], [2.668, 2.585, 3.018], [1.158, 9.488, 5.518]], "Si": [[1.442, 3.87, 8.875], [7.852, 6.847, 1.83], [0.854, 9.562, 7.136], [0.956, 9.24, 1.226], [2.534, 6.758, 4.767], [3.656, 6.655, 7.719], [4.572, 9.05, 4.129], [8.836, 1.086, 5.668], [7.934, 6.195, 6.9]]}}, "structure_relaxed_by_dft": {"cubic_cell_side_angstrom": 9.939, "positions_angstrom": {"Al": [[5.604, 8.187, 1.313], [0.162, 8.743, 4.167], [9.052, 3.191, 3.592], [6.064, 8.504, 6.968], [6.091, 0.625, 9.149], [6.715, 2.669, 1.316], [2.426, 6.421, 0.69], [6.936, 3.639, 5.744], [2.225, 4.249, 3.072], [8.519, 8.412, 9.081]], "Mg": [[7.149, 8.329, 4.347], [4.451, 2.321, 4.204], [7.446, 5.054, 9.315], [3.64, 1.215, 1.842], [1.89, 1.298, 4.462], [0.883, 6.468, 7.528], [4.698, 3.516, 8.846], [3.371, 8.888, 9.456], [3.363, 4.11, 6.161], [3.208, 1.527, 7.577], [9.132, 1.415, 9.241], [4.938, 5.383, 1.558], [9.763, 4.194, 1.124], [9.483, 5.779, 4.283]], "O": [[8.316, 2.959, 2.035], [2.783, 2.961, 8.974], [8.101, 4.288, 4.556], [6.308, 6.532, 2.207], [5.732, 8.874, 2.992], [2.973, 2.228, 5.813], [8.568, 7.349, 3.238], [8.504, 5.649, 0.999], [5.996, 4.117, 0.325], [5.266, 3.678, 5.34], [8.598, 9.543, 4.957], [5.495, 9.224, 5.462], [4.19, 7.207, 0.781], [7.526, 1.958, 5.958], [2.332, 0.073, 0.846], [4.265, 5.179, 7.728], [0.431, 4.338, 3.07], [0.023, 8.322, 7.781], [7.098, 9.331, 8.199], [7.289, 1.63, 9.91], [2.219, 9.845, 7.931], [5.024, 1.644, 8.26], [4.699, 7.889, 7.846], [0.058, 3.104, 9.344], [0.549, 9.659, 2.749], [1.46, 4.578, 7.419], [6.967, 7.231, 6.109], [1.057, 7.171, 4.26], [3.666, 0.381, 3.774], [3.058, 5.224, 1.908], [2.687, 5.156, 4.563], [2.515, 6.998, 8.839], [3.709, 7.665, 4.146], [8.081, 6.729, 8.458], [9.79, 1.922, 4.603], [1.235, 7.636, 1.164], [2.656, 6.913, 6.402], [9.651, 0.871, 7.142], [7.304, 4.705, 7.21], [7.491, 8.084, 0.743], [9.37, 6.174, 6.187], [1.334, 5.062, 0.088], [5.108, 9.632, 0.343], [9.648, 9.578, 0.121], [5.344, 2.232, 2.292], [2.656, 2.588, 3.049], [1.186, 9.489, 5.507]], "Si": [[1.445, 3.886, 8.871], [7.847, 6.854, 1.821], [0.867, 9.554, 7.122], [0.958, 9.229, 1.225], [2.536, 6.761, 4.772], [3.652, 6.658, 7.728], [4.566, 9.055, 4.12], [8.836, 1.098, 5.67], [7.953, 6.19, 6.903]]}}, "run_times": ["a learned potential's quench at 7 K/ps in LAMMPS, 4 melts to a run, 4 runs (396 atoms): 4,157 to 4,223 s each on 4 vCPUs (AMD EPYC).", "a learned potential's quench of 6 small cells in LAMMPS (77 atoms): 293 s on 4 vCPUs (AMD EPYC).", "r²SCAN relaxation, 6 runs (77 to 82 atoms): 19 to 40 s each on 16 vCPUs (Intel Xeon).", "r²SCAN single point, 6 runs (77 to 82 atoms): 8 to 19 s each on 16 vCPUs (Intel Xeon).", "HSE06 single point, 6 runs (77 to 82 atoms): 20 to 64 s each on 16 vCPUs (Intel Xeon)."]}